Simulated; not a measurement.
{"material": "amorphous Ge₃₆Si₈Se₅₆", "family": "chalcogenide glasses", "design": {"Ge": 36, "As": 0, "Sb": 0, "Si": 8, "Ga": 0, "chalcogens": {"Se": 100}}, "nominal_atomic_percent": {"Ge": 36, "Si": 8, "Se": 56.0}, "method": "One small cell of this glass, which a learned potential quenched from the melt. r²SCAN-D3 in the DFT code relaxed the atoms without spin, in a cell whose volume the potential had set, and HSE06 was run on the result. A gap lies between a cell's highest filled and lowest empty levels at Γ. The gap without tail states leaves about four orbitals per hundred atoms out of each band. The formation energy is from the elements' crystals, with no correction. The quench is many orders of magnitude faster than any real melt's, and the glass has no hydrogen or pores, so a deposited film may be denser or lighter. This composition may crystallise or unmix when it is really melted. In tests r²SCAN-D3 lowered the potential's resting cells by 20 to 75 meV/atom, so the potential's structures are approximate.", "check_against_measurements": "None of these values has been checked against measurements.", "atoms_in_the_cell": {"Ge": 29, "Se": 45, "Si": 6}, "shows_crystalline_order": false, "formation_energy_ev_per_atom": -0.195, "r2scan_gap_ev": 0.797, "r2scan_gap_without_tail_states_ev": 1.571, "hse06_gap_ev": 1.142, "hse06_gap_without_tail_states_ev": 1.99, "relaxation": {"converged": true, "steps": 30, "energy_change_ev": -1.761, "largest_force_left_ev_per_angstrom": 0.036}, "structure_from_the_learned_potential": {"cubic_cell_side_angstrom": 13.104, "positions_angstrom": {"Ge": [[1.221, 11.494, 8.691], [4.087, 2.087, 13.032], [8.797, 2.842, 0.196], [12.283, 9.945, 9.198], [1.355, 3.749, 10.482], [5.952, 4.596, 3.94], [8.67, 8.704, 12.404], [11.179, 5.227, 11.883], [12.685, 11.342, 3.659], [1.315, 9.816, 2.529], [5.262, 0.562, 5.058], [3.445, 0.522, 9.909], [10.751, 2.03, 4.615], [9.044, 0.035, 1.627], [2.944, 8.716, 9.096], [7.275, 11.163, 1.394], [0.665, 8.995, 6.216], [5.857, 10.031, 6.459], [4.087, 9.846, 2.135], [3.805, 4.83, 10.259], [11.283, 0.232, 2.876], [12.407, 4.014, 4.757], [7.292, 3.112, 6.832], [9.686, 10.064, 9.216], [10.323, 3.481, 10.3], [3.015, 5.891, 0.817], [6.653, 1.808, 10.388], [8.036, 6.68, 6.19], [10.667, 7.634, 11.42]], "Se": [[10.222, 4.602, 0.891], [2.506, 10.339, 6.891], [5.849, 11.017, 3.39], [13.075, 7.863, 8.155], [8.405, 0.635, 9.162], [5.651, 6.974, 5.324], [5.521, 8.747, 8.721], [12.868, 1.387, 1.452], [5.237, 12.432, 7.421], [8.621, 9.181, 1.614], [9.626, 7.672, 9.258], [5.188, 10.363, 12.967], [7.671, 2.026, 2.109], [4.82, 2.649, 9.107], [6.944, 7.085, 11.941], [11.441, 0.886, 6.605], [0.628, 3.801, 6.79], [7.797, 0.679, 5.353], [1.425, 12.774, 4.317], [3.589, 1.454, 2.184], [1.93, 7.604, 4.724], [1.763, 0.655, 8.134], [11.51, 6.266, 4.665], [4.993, 3.139, 5.73], [3.263, 5.824, 7.975], [10.304, 4.285, 8.016], [0.106, 7.895, 1.553], [8.416, 10.596, 7.089], [7.064, 5.481, 8.261], [0.938, 4.462, 3.053], [4.862, 4.333, 13.099], [1.582, 11.52, 0.714], [8.278, 4.482, 4.921], [4.922, 7.443, 2.015], [11.867, 10.259, 5.615], [3.271, 7.422, 11.877], [12.359, 2.021, 9.923], [2.663, 10.861, 10.489], [8.342, 10.707, 11.139], [12.452, 9.215, 11.504], [5.713, 0.505, 12.152], [7.67, 3.783, 11.345], [9.737, 0.804, 12.553], [2.053, 1.665, 11.811], [0.402, 4.935, 12.355]], "Si": [[1.645, 0.236, 2.114], [5.292, 6.722, 7.591], [7.508, 12.695, 7.352], [5.184, 8.077, 12.919], [0.303, 6.608, 3.447], [11.977, 2.757, 7.779]]}}, "structure_relaxed_by_dft": {"cubic_cell_side_angstrom": 13.104, "positions_angstrom": {"Ge": [[1.25, 11.151, 8.662], [3.907, 2.022, 13.087], [8.634, 2.932, 0.201], [12.236, 9.769, 9.069], [1.552, 3.807, 10.611], [6.762, 4.379, 3.435], [8.811, 8.837, 12.586], [11.119, 5.075, 11.908], [12.503, 11.516, 3.722], [1.018, 9.985, 2.472], [5.5, 0.032, 4.679], [3.353, 0.1, 9.83], [10.592, 2.444, 4.699], [9.003, 0.162, 1.888], [3.006, 8.298, 9.005], [7.32, 11.362, 1.377], [0.589, 8.807, 6.072], [5.94, 9.639, 6.481], [4.068, 9.787, 2.596], [4.036, 4.817, 10.142], [11.147, 0.491, 3.14], [12.347, 4.22, 4.582], [6.912, 2.912, 6.636], [9.648, 9.985, 9.248], [10.312, 3.283, 10.261], [2.875, 5.951, 0.938], [6.452, 1.936, 10.399], [8.965, 6.164, 6.791], [10.619, 7.542, 11.486]], "Se": [[10.055, 4.677, 0.952], [2.516, 9.978, 6.882], [6.234, 10.795, 3.679], [12.828, 7.699, 7.961], [8.173, 0.651, 9.25], [6.246, 7.312, 5.489], [5.568, 8.587, 8.858], [12.709, 1.399, 1.567], [5.152, 12.553, 7.209], [8.985, 9.561, 1.698], [9.31, 7.656, 9.425], [4.75, 10.364, 0.251], [7.397, 2.158, 2.092], [4.762, 2.681, 8.934], [6.925, 7.411, 12.077], [11.087, 1.436, 6.82], [0.768, 4.015, 6.456], [7.959, 0.44, 5.322], [1.442, 12.733, 4.333], [3.493, 1.236, 2.163], [1.811, 7.423, 4.612], [1.553, 0.255, 8.061], [11.335, 6.401, 4.401], [5.172, 3.436, 4.999], [3.478, 5.856, 7.729], [10.786, 4.93, 8.358], [13.007, 8.028, 1.401], [8.492, 10.635, 7.16], [7.17, 5.199, 8.282], [0.692, 4.538, 2.719], [4.633, 4.235, 0.138], [1.37, 11.543, 0.631], [8.759, 4.12, 5.141], [4.872, 7.328, 2.163], [11.87, 10.263, 5.685], [3.234, 7.392, 12.01], [12.746, 2.449, 9.745], [2.613, 10.773, 10.521], [8.71, 10.865, 11.249], [12.509, 9.013, 11.328], [5.661, 0.618, 12.209], [7.539, 3.863, 11.349], [9.566, 0.879, 12.69], [1.974, 1.614, 11.765], [0.409, 5.25, 12.135]], "Si": [[1.462, 0.165, 2.124], [5.593, 6.665, 7.547], [7.379, 12.71, 7.375], [5.072, 8.156, 0.016], [0.141, 6.7, 3.2], [12.164, 3.222, 7.664]]}}, "run_times": ["a learned potential's quench at 0.5 K/ps in LAMMPS, 4 melts to a run, 4 runs (400 atoms): 6,637 to 7,332 s each on 4 vCPUs (AMD EPYC).", "a learned potential's quench of 6 small cells in LAMMPS (80 atoms): 285 s on 4 vCPUs (AMD EPYC).", "r²SCAN-D3 relaxation, 6 runs (80 to 81 atoms): 146 to 390 s each on 16 vCPUs (AMD EPYC, Intel Xeon).", "r²SCAN-D3 single point, 6 runs (80 to 81 atoms): 10 to 22 s each on 16 vCPUs (AMD EPYC, Intel Xeon).", "HSE06 single point, 6 runs (80 to 81 atoms): 30 to 42 s each on 16 vCPUs (AMD EPYC, Intel Xeon)."]}